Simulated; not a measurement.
{"formula": "Y2B5", "space_group": "P2_1/c", "property": "orbital make-up of the electronic states", "method": {"name": "r²SCAN, with Löwdin's projections of the states", "program": "our DFT code", "known_error": "In our tests on 61 crystals, our DFT code and VASP agreed within 0.05 eV on a centre and 1 point on a share nine times in ten, but another choice of orbitals often changes a share by 10 to 60% of itself, and typically moves a centre by 0.1 eV, or by 0.3 for an early metal's d and 0.7 for a metal's p."}, "notes": ["Our DFT code projects the states on free atoms' orbitals, made orthogonal by Löwdin's method, and our own script averages over energy, so counts and shares are approximate.", "A shell's centre is the mean energy of the middle 80% of its filled states, over all its element's atoms, and its marks are the means around their 10% and 90% points. Its count includes its share of the bonds, so a formally empty shell has one too.", "Energies are from the Fermi level, and states are counted down to −17 eV. A shell may have gaps between its marks, so its centre is a mean and needn't be a level. Weight in a distant band can pull a mark far out, and the centre too.", "Densities of states are of both spins, and are converged to about 5%, except beside narrow peaks and in dips. Those at the Fermi level are averaged over about 0.1 eV, so beside a steep edge they take in its tail.", "The rest of the states lies in shells that aren't named, such as most elements' outer s, or in no orbital, as between the atoms. Most metals' empty p shells aren't projected on, so their neighbours' counts and shares take in part of that weight.", "The d shell of Y is wide enough to take in part of the neighbours' states, so its weight in the filled states and at the Fermi level can be too high."], "values": {"filled_shells": {"Y 4d": {"electrons_per_atom": 1.9, "centre_eV": -2.92, "lower_mark_eV": -8.8, "upper_mark_eV": -0.4}, "B 2p": {"electrons_per_atom": 2.5, "centre_eV": -4.66, "lower_mark_eV": -10.1, "upper_mark_eV": -1.5}}, "states_at_the_fermi_level_per_eV_per_atom": 0.18, "mean_states_per_eV_per_atom_in_ranges_from_the_fermi_level": {"−1.5 to 0 eV": 0.28, "−0.3 to 0 eV": 0.21, "0 to 0.3 eV": 0.15, "0 to 1.5 eV": 0.18}, "shares_at_the_fermi_level_percent": {"Y 4d": 61, "B 2p": 32, "the rest": 7}, "states_at_the_fermi_level_per_eV_per_atom_of_its_element": {"Y 4d": 0.39, "B 2p": 0.08}}, "structure": {"cell": {"a": 7.09, "b": 7.105, "c": 7.13, "beta": 103.27}, "sites": [["Y", "4e", 0.2312, 0.1922, 0.1255], ["Y", "4e", 0.2415, 0.6853, 0.2532], ["B", "4e", 0.0742, 0.5103, 0.9248], ["B", "4e", 0.3141, 0.5018, 0.9592], ["B", "4e", 0.4964, 0.1733, 0.4605], ["B", "4e", 0.4965, 0.5383, 0.8262], ["B", "4e", 0.5015, 0.0898, 0.9105]], "relaxed_in": "r²SCAN", "starting_structure": "a guess, made by putting other elements into another crystal's structure, and relaxing or resizing it with learned potentials"}, "ground_state": {"method": "r²SCAN", "program": "our DFT code", "energy_above_hull_meV_per_atom": 0, "magnetic_order": "none"}, "notes_on_the_results": {"notes": ["Within 1.5 eV of the Fermi level the density of states, per eV and atom and averaged over about 0.1 eV, is highest (0.35) at −0.60 eV. It stays above half of that from −1.43 to +0.03 eV. Within 1.5 eV of the Fermi level it is lowest (0.11) at the lower end of that range."]}, "run_times": {"this_property": ["Our DFT code, r²SCAN single point with density of states (28 atoms, 5×5×5 k-mesh, 10×10×10 k-mesh for the density of states): 79 s on 16 vCPUs (AMD EPYC)."]}}